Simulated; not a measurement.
{"material": "C2/c Bi₂Se₃O₁₀(100) on Pnma SrCaGe(001)", "family": "junctions of semiconductors and insulators", "design": {"substrate": "SrCaGe", "film": "Bi2Se3O10", "fit": 1}, "method": "One abrupt interface between two stoichiometric slabs in vacuum, at 0 K, with the film strained to the substrate. Indices are on the axes of each space group's standard setting. Each crystal was relaxed beforehand in r²SCAN+rVV10 in VASP. The learned potential PET-MAD ranked its faces and endings, and with D3 chose the arrangement, and but for magnetic metals and some other magnets set the film's thinning and inner displacements and each slab's far face, which DFT holds as they are. r²SCAN+rVV10 in our DFT code (PAW, 480 eV, dipole correction) relaxed up to 6 Å on each side of the interface, and the same atoms of each slab alone, for up to three pairs of endings. The values are those of the pair with the highest work of separation less the cost of its two cuts, which is the potential's less what the bare slabs gain in DFT. Band edges are those of the unstrained bulk crystals in HSE06, plus any spin–orbit shift, lined up by the atoms' potentials in each slab's middle, and followed to the interface along any field there. The spin–orbit shifts of Bi₂Se₃O₁₀ are HSE06's own, on that build. They're how far the whole zone's edges move, against the mean potential, when the coupling is turned on. The spin–orbit shifts of SrCaGe are from r²SCAN in VASP.", "check_against_measurements": {"summary": "The valence offsets were compared with published measurements on 103 pairs, whatever face was measured, and the conduction offsets on 40, many of them derived from measured gaps. They were 0.91 and 0.93 eV off (root mean square). Half of the valence offsets were within 0.38 eV, but 19 missed by over 1 eV, and the worst by 3.9 eV. Sorted afterwards, those with a face that is said to be made neutral by a partly filled plane, or with a warning of a field, did no better than predicting no change, and those with a gap of over 6 eV were about 1.2 eV off. The work and the dipole are unchecked. About a fifth of the library was added after this comparison: most of its magnets, ordered alloys and semimetals, every crystal of over 24 atoms, and those with Pr, Nd or a noble gas.", "properties": {"valence offset": {"bar": "missed, with a mean error in a change of 0.92 eV, against a bar of 0.35 and 1.76 for predicting no change", "least_change_taken_as_resolved": "0.95 eV"}, "conduction offset": {"bar": "missed, with a mean error in a change of 0.70 eV, against a bar of 0.35 and 1.42 for predicting no change", "least_change_taken_as_resolved": "0.95 eV"}}}, "known_limit": "Our DFT code often warns that a k-mesh, which is shifted off Γ, lacks the crystal's symmetry. For 107 bulk crystals with that warning, the HSE06 gaps were within 0.1 eV of VASP's. Its effect on the slabs is untested.", "warnings": ["Only those faces of Bi₂Se₃O₁₀ that have small cells were tried, so it may have one of lower energy.", "Nothing tests how far the two crystals would react in time, or whether this interface could be grown. Other faces, endings or oxygen contents can give very different values."], "caution": "Some of these results are doubtful; see the notes after them.", "substrate": {"formula": "SrCaGe", "space_group": "Pnma", "lattice_lengths_A": [8.089, 4.923, 9.116], "face": "(001)", "cells_in_the_ending": 1, "outer_planes_before_relaxing": "Sr, CaGe at 0.8 Å, CaGe at 2.5 Å", "on_the_relaxed_bare_face": "each element's outermost atom lies at a depth of 0.0 Å for Sr, 0.8 Å for Ca and 0.8 Å for Ge", "hse06_gap_eV": 0.84, "r2scan_rvv10_gap_without_spin_orbit_coupling_eV": 0.73, "spin_orbit_coupling_included": true, "bare_ionisation_energy_eV": 2.67, "bare_electron_affinity_eV": 1.83}, "film": {"formula": "Bi2Se3O10", "space_group": "C2/c", "lattice_lengths_A": [15.754, 7.417, 8.029], "face": "(100)", "cells_in_the_ending": 1, "outer_planes_before_relaxing": "O, SeO at 1.2 Å, O at 1.6 Å, O at 2.7 Å (the cut goes through a plane of Se₂O₄, and leaves it partly filled, with SeO₂)", "on_the_relaxed_bare_face": "each element's outermost atom lies at a depth of 0.0 Å for O, 0.8 Å for Se and 3.2 Å for Bi", "note": "The lattice lengths are the unstrained crystal's, and the bare levels the strained film's.", "hse06_gap_eV": 4.45, "r2scan_rvv10_gap_without_spin_orbit_coupling_eV": 3.95, "spin_orbit_coupling_included": true, "bare_ionisation_energy_eV": 9.1, "bare_electron_affinity_eV": 4.65}, "fit": "2 cells of Bi₂Se₃O₁₀(100) on 3 of SrCaGe(001), with [001] along [100], in 119.5 Å² and 270 atoms; the film is strained by +0.8% and −0.4% in the plane and +0.1% along its normal", "values": {"valence_offset_eV": -3.48, "conduction_offset_eV": 0.13, "work_of_separation_J_per_m2": 1.29, "shortest_distance_across_A": 1.93, "interface_dipole_eV": 2.95, "alignment": "between types I and II, as the two conduction edges are nearly level"}, "standard_errors": {}, "definitions": {"valence_offset_eV": "The film's valence edge less the substrate's.", "conduction_offset_eV": "The film's conduction edge less the substrate's.", "work_of_separation_J_per_m2": "The energy to part the interface into two relaxed slabs, with the film still strained.", "shortest_distance_across_A": "The shortest distance between an atom of the substrate and one of the film.", "interface_dipole_eV": "How far joining raises the film's levels against the substrate's, from where a common vacuum level puts them."}, "search": ["the learned potential PET-MAD, with D3's dispersion, relaxed 32 placings, and has a work of separation of 1.61 J/m² for this one", "SrCaGe ends, before relaxing and in one cell of its face, in Sr, CaGe at 0.8 Å, CaGe at 2.5 Å", "Bi₂Se₃O₁₀ ends, before relaxing and in one cell of its face, in O, SeO at 1.2 Å, O at 1.6 Å, O at 2.7 Å (the cut goes through a plane of Se₂O₄, and leaves it partly filled, with SeO₂)"], "other_endings": [], "bonding": "shortest distance across 1.93 Å (O–Ge, the film's atom first); contacts within 1.17 times their covalent radii and 0.7 Å of both atoms' shortest: O–Ge 0.8 per nm² at 1.93 Å, O–Ca 4.2 per nm² at 2.27–2.35 Å, O–Sr 5.9 per nm² at 2.41–2.72 Å", "structure": {"cell_A": [[0.0, 8.089, 0.0], [-14.768, 0.0, 0.0], [0.0, 0.0, 60.48]], "symbols": "Sr Ge Ca Ca Ge Sr Sr Ge Ca Ca Ge Sr Sr Ge Ca Ca Ge Sr Sr Ge Ca Ca Ge Sr Sr Ge Ca Ca Ge Sr Sr Ge Ca Ca Ge Sr Sr Ge Ca Ca Ge Sr Sr Ge Ca Ca Ge Sr Sr Ge Ca Ca Ge Sr Sr Ge Ca Ca Ge Sr Sr Ge Ca Ca Ge Sr Sr Ge Ca Ca Ge Sr Sr Ge Ca Ca Ge Sr Sr Ge Ca Ca Ge Sr Sr Ge Ca Ca Ge Sr O O Se O O Se Se O O Bi Bi O O O O O O O O Bi Bi O O Se Se O O O O Se Se O O O O Se Se O O Bi Bi O O O O O O O O Bi Bi O O Se Se O O O O Se Se O O O O Se Se O O Bi Bi O O O O O O O O Bi Bi O O Se Se O O Se O O O O Se O O Se Se O O Bi Bi O O O O O O O O Bi Bi O O Se Se O O O O Se Se O O O O Se Se O O Bi Bi O O O O O O O O Bi Bi O O Se Se O O O O Se Se O O O O Se Se O O Bi Bi O O O O O O O O Bi Bi O O Se Se O O Se O O", "substrate_atoms": 90, "positions_from_the_learned_potential_A": [[-6.15, 3.72, 7.3], [-8.62, 1.97, 8.13], [-8.62, 7.1, 8.12], [-6.15, 1.13, 9.6], [-6.16, 6.14, 9.74], [-8.62, 3.94, 10.53], [-8.61, 7.97, 11.8], [-6.15, 2.16, 12.49], [-6.15, 5.24, 12.78], [-8.61, 2.85, 14.13], [-8.61, 5.93, 14.42], [-6.15, 0.17, 15.09], [-6.15, 4.22, 16.38], [-8.61, 1.89, 17.05], [-8.61, 6.89, 17.34], [-6.15, 1.19, 18.69], [-6.15, 6.2, 18.98], [-8.61, 3.87, 19.65], [-8.61, 7.91, 20.94], [-6.15, 2.16, 21.61], [-6.15, 5.24, 21.9], [-8.61, 2.85, 23.25], [-8.61, 5.93, 23.54], [-6.13, 0.1, 24.28], [-6.17, 4.04, 25.53], [-8.67, 1.91, 26.11], [-8.62, 7.03, 26.51], [-6.28, 1.08, 27.93], [-6.07, 6.11, 27.66], [-8.56, 5.25, 29.31], [-1.23, 3.72, 7.3], [-3.69, 1.97, 8.13], [-3.7, 7.1, 8.12], [-1.23, 1.13, 9.6], [-1.24, 6.14, 9.74], [-3.69, 3.94, 10.53], [-3.69, 7.97, 11.8], [-1.23, 2.16, 12.49], [-1.23, 5.24, 12.78], [-3.69, 2.85, 14.13], [-3.69, 5.93, 14.42], [-1.23, 0.17, 15.09], [-1.23, 4.22, 16.38], [-3.69, 1.89, 17.05], [-3.69, 6.89, 17.34], [-1.23, 1.19, 18.69], [-1.23, 6.2, 18.98], [-3.69, 3.87, 19.65], [-3.69, 7.91, 20.94], [-1.23, 2.16, 21.61], [-1.23, 5.24, 21.9], [-3.69, 2.85, 23.25], [-3.69, 5.93, 23.54], [-1.18, 0.18, 24.27], [-1.26, 4.07, 25.74], [-3.7, 1.9, 26.16], [-3.55, 6.97, 26.42], [-1.1, 1.12, 28.12], [-1.25, 6.16, 28.12], [-3.86, 5.62, 29.8], [-11.07, 3.72, 7.3], [-13.54, 1.97, 8.13], [-13.54, 7.1, 8.12], [-11.08, 1.13, 9.6], [-11.08, 6.14, 9.74], [-13.54, 3.94, 10.53], [-13.54, 7.97, 11.8], [-11.08, 2.16, 12.49], [-11.08, 5.24, 12.78], [-13.54, 2.85, 14.13], [-13.54, 5.93, 14.42], [-11.08, 0.17, 15.09], [-11.08, 4.22, 16.38], [-13.54, 1.89, 17.05], [-13.54, 6.89, 17.34], [-11.08, 1.19, 18.69], [-11.08, 6.2, 18.98], [-13.54, 3.87, 19.65], [-13.54, 7.91, 20.94], [-11.08, 2.16, 21.61], [-11.08, 5.24, 21.9], [-13.54, 2.85, 23.25], [-13.54, 5.93, 23.54], [-11.11, 0.14, 24.32], [-11.06, 4.11, 25.61], [-13.55, 1.83, 26.11], [-13.6, 6.85, 26.48], [-11.2, 1.14, 28.05], [-11.09, 6.21, 27.86], [-13.36, 5.07, 29.63], [-1.6, 6.26, 53.18], [-3.7, 4.52, 52.73], [-2.94, 5.9, 52.36], [-3.96, 7.22, 52.16], [-2.51, 5.81, 50.68], [-14.12, 6.88, 50.84], [-5.5, 2.93, 50.8], [-14.47, 5.24, 50.55], [-4.92, 1.37, 50.96], [-1.46, 3.99, 49.89], [-3.54, 7.94, 49.98], [-0.49, 7.81, 49.97], [-4.34, 3.68, 49.77], [-14.17, 2.72, 49.6], [-5.46, 6.97, 49.61], [-1.8, 1.98, 48.33], [-3.45, 6.06, 48.12], [-0.99, 5.07, 48.1], [-4.31, 1.12, 48.08], [-14.64, 0.76, 48.02], [-5.21, 4.69, 47.94], [-1.63, 7.57, 47.36], [-3.52, 3.51, 47.12], [-2.07, 5.97, 47.09], [-3.12, 1.85, 47.14], [-13.78, 6.94, 46.7], [-6.28, 2.89, 46.71], [-0.61, 1.4, 45.54], [-4.67, 5.44, 45.55], [-14.53, 2.79, 45.3], [-5.52, 6.84, 45.3], [-4.66, 0.15, 45.06], [-0.62, 4.19, 45.06], [-6.27, 2.7, 43.91], [-13.78, 6.75, 43.9], [-3.2, 3.78, 43.52], [-2.08, 7.83, 43.52], [-3.56, 2.12, 43.45], [-1.72, 6.16, 43.45], [-5.26, 0.87, 42.65], [-0.02, 4.92, 42.65], [-4.36, 4.57, 42.55], [-0.92, 0.52, 42.54], [-3.38, 7.76, 42.32], [-1.9, 3.71, 42.32], [-5.6, 6.92, 41.01], [-14.46, 2.87, 41.01], [-4.62, 2.01, 40.78], [-0.67, 6.05, 40.79], [-3.72, 5.71, 40.69], [-1.57, 1.66, 40.69], [-5.41, 4.46, 39.89], [-14.65, 0.41, 39.88], [-5.78, 2.79, 39.81], [-14.28, 6.84, 39.81], [-2.7, 3.88, 39.43], [-2.59, 7.92, 39.44], [-4.31, 6.42, 38.27], [-0.98, 2.38, 38.27], [-3.46, 7.82, 38.03], [-1.82, 3.78, 38.03], [-0.97, 5.17, 37.79], [-4.31, 1.13, 37.79], [-2.58, 7.73, 36.64], [-2.7, 3.69, 36.63], [-14.32, 0.65, 36.36], [-5.86, 4.68, 36.26], [-14.67, 7.11, 36.04], [-5.48, 3.03, 36.22], [-1.69, 5.84, 35.52], [-3.73, 1.85, 35.57], [-0.7, 1.53, 35.4], [-4.63, 5.42, 35.3], [-14.51, 4.64, 35.06], [-5.51, 0.5, 35.23], [-2.1, 3.82, 33.75], [-3.43, 7.68, 33.79], [-0.97, 6.86, 33.45], [-4.57, 2.88, 33.59], [-0.1, 2.61, 33.65], [-5.4, 6.75, 33.63], [-1.71, 1.26, 32.74], [-3.97, 5.13, 32.31], [-2.14, 7.72, 32.58], [-3.38, 3.55, 32.59], [-13.48, 1.03, 32.48], [-5.33, 7.22, 31.07], [-6.65, 0.22, 31.04], [-6.18, 1.57, 30.17], [-0.0, 1.55, 30.17], [-8.99, 6.26, 53.18], [-11.08, 4.52, 52.73], [-10.32, 5.9, 52.36], [-11.34, 7.22, 52.16], [-9.9, 5.81, 50.68], [-6.73, 6.88, 50.84], [-12.88, 2.93, 50.8], [-7.09, 5.24, 50.55], [-12.3, 1.37, 50.96], [-8.84, 3.99, 49.89], [-10.93, 7.94, 49.98], [-7.88, 7.81, 49.97], [-11.72, 3.68, 49.77], [-6.78, 2.72, 49.6], [-12.85, 6.97, 49.61], [-9.18, 1.98, 48.33], [-10.84, 6.06, 48.12], [-8.37, 5.07, 48.1], [-11.69, 1.12, 48.08], [-7.26, 0.76, 48.02], [-12.59, 4.69, 47.94], [-9.02, 7.57, 47.36], [-10.9, 3.51, 47.12], [-9.46, 5.97, 47.09], [-10.5, 1.85, 47.14], [-6.39, 6.94, 46.7], [-13.66, 2.89, 46.71], [-8.0, 1.4, 45.54], [-12.06, 5.44, 45.55], [-7.15, 2.79, 45.3], [-12.9, 6.84, 45.3], [-12.05, 0.15, 45.06], [-8.0, 4.19, 45.06], [-13.65, 2.7, 43.91], [-6.39, 6.75, 43.9], [-10.58, 3.78, 43.52], [-9.47, 7.83, 43.52], [-10.95, 2.12, 43.45], [-9.1, 6.16, 43.45], [-12.64, 0.87, 42.65], [-7.41, 4.92, 42.65], [-11.74, 4.57, 42.55], [-8.3, 0.52, 42.54], [-10.76, 7.76, 42.32], [-9.28, 3.71, 42.32], [-12.98, 6.92, 41.01], [-7.08, 2.87, 41.01], [-12.0, 2.01, 40.78], [-8.05, 6.05, 40.79], [-11.1, 5.71, 40.69], [-8.96, 1.66, 40.69], [-12.8, 4.46, 39.89], [-7.26, 0.41, 39.88], [-13.17, 2.79, 39.81], [-6.89, 6.84, 39.81], [-10.08, 3.88, 39.43], [-9.97, 7.92, 39.44], [-11.69, 6.42, 38.27], [-8.36, 2.38, 38.27], [-10.84, 7.82, 38.03], [-9.21, 3.78, 38.03], [-8.36, 5.17, 37.79], [-11.69, 1.13, 37.79], [-9.96, 7.73, 36.64], [-10.09, 3.69, 36.63], [-6.9, 0.58, 36.29], [-13.23, 4.76, 36.31], [-7.28, 7.06, 35.96], [-12.83, 3.12, 36.31], [-9.08, 5.81, 35.46], [-11.15, 1.88, 35.56], [-8.0, 1.46, 35.28], [-12.05, 5.54, 35.31], [-7.15, 4.6, 35.02], [-13.03, 0.66, 35.17], [-9.58, 4.07, 33.55], [-10.95, 7.76, 33.78], [-8.51, 6.91, 33.36], [-12.0, 3.01, 33.7], [-7.5, 2.53, 33.51], [-12.92, 6.75, 33.66], [-9.24, 1.35, 32.69], [-11.77, 5.23, 32.27], [-9.7, 7.79, 32.56], [-10.95, 3.73, 32.56], [-6.36, 0.78, 32.69], [-13.5, 7.21, 30.79], [-13.47, 0.77, 30.83], [-12.09, 1.44, 30.21], [-7.41, 7.19, 28.51]], "relaxed_positions_A": [[-6.15, 3.72, 7.3], [-8.62, 1.97, 8.13], [-8.62, 7.1, 8.12], [-6.15, 1.13, 9.6], [-6.16, 6.14, 9.74], [-8.62, 3.94, 10.53], [-8.61, 7.97, 11.8], [-6.15, 2.16, 12.49], [-6.15, 5.24, 12.78], [-8.61, 2.85, 14.13], [-8.61, 5.93, 14.42], [-6.15, 0.17, 15.09], [-6.15, 4.22, 16.38], [-8.61, 1.89, 17.05], [-8.61, 6.89, 17.34], [-6.15, 1.19, 18.69], [-6.15, 6.2, 18.98], [-8.61, 3.87, 19.65], [-8.61, 7.91, 20.94], [-6.15, 2.16, 21.61], [-6.15, 5.24, 21.9], [-8.61, 2.85, 23.25], [-8.61, 5.93, 23.54], [-6.14, 0.04, 24.27], [-6.22, 4.0, 25.5], [-8.63, 1.8, 26.09], [-8.59, 6.92, 26.65], [-6.1, 1.02, 27.88], [-5.99, 6.09, 27.64], [-8.11, 5.3, 29.77], [-1.23, 3.72, 7.3], [-3.69, 1.97, 8.13], [-3.7, 7.1, 8.12], [-1.23, 1.13, 9.6], [-1.24, 6.14, 9.74], [-3.69, 3.94, 10.53], [-3.69, 7.97, 11.8], [-1.23, 2.16, 12.49], [-1.23, 5.24, 12.78], [-3.69, 2.85, 14.13], [-3.69, 5.93, 14.42], [-1.23, 0.17, 15.09], [-1.23, 4.22, 16.38], [-3.69, 1.89, 17.05], [-3.69, 6.89, 17.34], [-1.23, 1.19, 18.69], [-1.23, 6.2, 18.98], [-3.69, 3.87, 19.65], [-3.69, 7.91, 20.94], [-1.23, 2.16, 21.61], [-1.23, 5.24, 21.9], [-3.69, 2.85, 23.25], [-3.69, 5.93, 23.54], [-1.14, 0.14, 24.24], [-1.19, 4.02, 25.7], [-3.62, 1.73, 26.05], [-3.49, 6.82, 26.41], [-1.13, 1.03, 28.06], [-1.22, 6.07, 28.16], [-4.0, 6.35, 30.06], [-11.07, 3.72, 7.3], [-13.54, 1.97, 8.13], [-13.54, 7.1, 8.12], [-11.08, 1.13, 9.6], [-11.08, 6.14, 9.74], [-13.54, 3.94, 10.53], [-13.54, 7.97, 11.8], [-11.08, 2.16, 12.49], [-11.08, 5.24, 12.78], [-13.54, 2.85, 14.13], [-13.54, 5.93, 14.42], [-11.08, 0.17, 15.09], [-11.08, 4.22, 16.38], [-13.54, 1.89, 17.05], [-13.54, 6.89, 17.34], [-11.08, 1.19, 18.69], [-11.08, 6.2, 18.98], [-13.54, 3.87, 19.65], [-13.54, 7.91, 20.94], [-11.08, 2.16, 21.61], [-11.08, 5.24, 21.9], [-13.54, 2.85, 23.25], [-13.54, 5.93, 23.54], [-11.07, 0.11, 24.32], [-11.01, 4.04, 25.7], [-13.51, 1.69, 26.09], [-13.51, 6.7, 26.58], [-11.17, 1.03, 28.15], [-10.98, 6.05, 28.12], [-13.33, 5.02, 29.92], [-1.84, 6.32, 53.25], [-3.94, 4.58, 52.81], [-3.18, 5.96, 52.44], [-4.2, 7.28, 52.24], [-2.75, 5.87, 50.75], [-14.36, 6.94, 50.91], [-5.74, 2.99, 50.87], [-14.71, 5.3, 50.62], [-5.16, 1.43, 51.04], [-1.7, 4.05, 49.96], [-3.78, 8.0, 50.06], [-0.73, 7.87, 50.05], [-4.58, 3.74, 49.85], [-14.41, 2.78, 49.68], [-5.71, 7.03, 49.68], [-2.04, 2.04, 48.4], [-3.7, 6.12, 48.2], [-1.23, 5.13, 48.17], [-4.55, 1.19, 48.16], [-14.88, 0.82, 48.09], [-5.45, 4.75, 48.01], [-1.87, 7.63, 47.43], [-3.76, 3.57, 47.19], [-2.32, 6.03, 47.16], [-3.36, 1.91, 47.21], [-14.02, 7.0, 46.77], [-6.52, 2.95, 46.78], [-0.86, 1.46, 45.62], [-4.91, 5.5, 45.62], [-14.78, 2.86, 45.38], [-5.76, 6.9, 45.38], [-4.91, 0.21, 45.13], [-0.86, 4.25, 45.13], [-6.51, 2.76, 43.98], [-14.02, 6.81, 43.98], [-3.44, 3.84, 43.6], [-2.32, 7.89, 43.59], [-3.8, 2.18, 43.52], [-1.96, 6.22, 43.52], [-5.5, 0.93, 42.72], [-0.26, 4.98, 42.72], [-4.6, 4.63, 42.62], [-1.16, 0.58, 42.62], [-3.62, 7.82, 42.4], [-2.14, 3.77, 42.4], [-5.84, 6.98, 41.08], [-14.71, 2.93, 41.08], [-4.86, 2.07, 40.86], [-0.91, 6.11, 40.86], [-3.96, 5.77, 40.76], [-1.82, 1.72, 40.76], [-5.65, 4.52, 39.96], [-14.89, 0.48, 39.96], [-6.02, 2.85, 39.89], [-14.52, 6.9, 39.88], [-2.94, 3.94, 39.5], [-2.83, 7.98, 39.51], [-4.55, 6.48, 38.34], [-1.22, 2.44, 38.35], [-3.7, 7.88, 38.11], [-2.07, 3.84, 38.1], [-1.21, 5.24, 37.86], [-4.55, 1.19, 37.86], [-2.82, 7.79, 36.71], [-2.94, 3.75, 36.71], [-14.57, 0.71, 36.42], [-6.03, 4.86, 36.28], [-14.89, 7.13, 36.18], [-5.66, 3.21, 36.27], [-1.89, 5.96, 35.46], [-4.02, 1.98, 35.43], [-0.98, 1.45, 35.52], [-4.79, 5.63, 35.4], [-14.7, 4.77, 35.02], [-5.85, 0.7, 35.17], [-2.31, 3.96, 33.86], [-3.71, 7.97, 33.8], [-1.28, 7.06, 33.48], [-4.77, 3.11, 33.51], [-0.16, 2.95, 33.35], [-5.79, 7.0, 33.76], [-1.92, 1.5, 32.69], [-4.01, 5.43, 32.4], [-2.41, 7.99, 32.62], [-3.49, 3.83, 32.6], [-13.64, 1.11, 32.44], [-6.37, 6.6, 31.19], [-6.69, 0.2, 30.8], [-5.2, 0.59, 29.98], [-0.18, 1.31, 30.11], [-9.23, 6.32, 53.25], [-11.32, 4.58, 52.81], [-10.57, 5.96, 52.44], [-11.59, 7.28, 52.24], [-10.14, 5.87, 50.75], [-6.97, 6.94, 50.91], [-13.12, 2.99, 50.87], [-7.33, 5.3, 50.62], [-12.54, 1.43, 51.04], [-9.08, 4.05, 49.96], [-11.17, 8.0, 50.06], [-8.12, 7.87, 50.05], [-11.97, 3.74, 49.85], [-7.03, 2.78, 49.68], [-13.09, 7.03, 49.68], [-9.42, 2.04, 48.4], [-11.08, 6.12, 48.2], [-8.62, 5.13, 48.17], [-11.94, 1.19, 48.16], [-7.5, 0.82, 48.09], [-12.83, 4.75, 48.01], [-9.26, 7.63, 47.43], [-11.15, 3.57, 47.19], [-9.7, 6.03, 47.16], [-10.75, 1.91, 47.21], [-6.63, 7.0, 46.77], [-13.91, 2.95, 46.78], [-8.24, 1.46, 45.62], [-12.3, 5.5, 45.62], [-7.39, 2.86, 45.38], [-13.14, 6.9, 45.38], [-12.29, 0.21, 45.13], [-8.24, 4.25, 45.13], [-13.89, 2.76, 43.98], [-6.64, 6.81, 43.98], [-10.82, 3.84, 43.6], [-9.71, 7.89, 43.59], [-11.19, 2.18, 43.52], [-9.34, 6.22, 43.52], [-12.88, 0.93, 42.72], [-7.65, 4.98, 42.72], [-11.98, 4.63, 42.62], [-8.54, 0.58, 42.62], [-11.0, 7.82, 42.4], [-9.53, 3.77, 42.4], [-13.22, 6.98, 41.08], [-7.32, 2.93, 41.08], [-12.25, 2.07, 40.86], [-8.29, 6.11, 40.86], [-11.35, 5.77, 40.76], [-9.2, 1.72, 40.76], [-13.04, 4.52, 39.96], [-7.51, 0.48, 39.96], [-13.41, 2.85, 39.89], [-7.13, 6.9, 39.88], [-10.33, 3.94, 39.5], [-10.21, 7.98, 39.51], [-11.93, 6.48, 38.34], [-8.61, 2.44, 38.35], [-11.08, 7.88, 38.11], [-9.45, 3.84, 38.1], [-8.6, 5.24, 37.86], [-11.93, 1.19, 37.86], [-10.2, 7.79, 36.71], [-10.33, 3.75, 36.71], [-7.28, 0.81, 36.34], [-13.43, 4.82, 36.27], [-7.5, 7.19, 36.16], [-13.03, 3.18, 36.27], [-9.19, 5.94, 35.42], [-11.35, 1.91, 35.49], [-8.47, 1.48, 35.43], [-12.26, 5.62, 35.31], [-7.26, 4.86, 34.99], [-13.21, 0.61, 35.24], [-9.73, 4.32, 33.52], [-11.07, 7.84, 33.76], [-8.56, 7.13, 33.51], [-12.08, 3.07, 33.68], [-7.37, 2.78, 32.96], [-13.09, 6.88, 33.65], [-9.36, 1.46, 32.61], [-11.99, 5.28, 32.27], [-9.76, 7.92, 32.58], [-11.05, 3.85, 32.55], [-6.31, 0.82, 32.41], [-13.38, 7.24, 30.86], [-13.57, 0.79, 30.81], [-12.27, 1.56, 30.15], [-7.3, 7.22, 28.51]], "largest_force_eV_per_A": 1.334}, "notes_on_the_results": {"warnings": ["Bi₂Se₃O₁₀'s bare levels, and so the dipole, are those of its partly filled plane, and may be far from a real surface's. So may the line-up, where the crystals hardly bond.", "The joined cell has next to no gap in r²SCAN, so the offsets depend on how the states there are filled.", "The joined cell has rearranged, moving an atom of Sr in SrCaGe by 2.8 Å and an atom of O in Bi₂Se₃O₁₀ by 1.9 Å, and another search could end elsewhere.", "The crystals have begun to react or mix, and the values include that. These atoms have lost at least half of their shortest bonds to their own crystal, and are bonded to the other: 1 O of Bi₂Se₃O₁₀ (from Se to Ge).", "Alone, the slab of Bi₂Se₃O₁₀ has rearranged, moving an atom of O by 1.5 Å. Its bare levels are that slab's, and the work is measured against it.", "Relaxation hadn't settled in the joined cell (1.33 eV/Å).", "The comparison with measurements had no search of the whole zone, and took every spin–orbit shift from r²SCAN, so it doesn't test how the edges of Bi₂Se₃O₁₀ are found here."]}, "run_times": ["structure search with the learned potential PET-MAD and D3 (270 atoms): 1,239 s on 16 vCPUs (AMD EPYC).", "r²SCAN+rVV10 potentials and edges of a bulk crystal in our DFT code, 2 runs (12 to 30 atoms): 12 to 16 s each on 16 vCPUs (AMD EPYC).", "HSE06 band edges of a bulk crystal in our DFT code (12 atoms): 9 s on 16 vCPUs (AMD EPYC).", "HSE06 band edges of a bulk crystal in our DFT code (30 atoms): 10 s on 60 vCPUs (AMD EPYC).", "r²SCAN+rVV10 relaxation of a slab in our DFT code, 5 runs (90 to 270 atoms): 106 to 4,176 s each on 16 vCPUs (Intel Xeon).", "r²SCAN+rVV10 single point of a slab in our DFT code (270 atoms): 440 s on 60 vCPUs (Intel Xeon).", "r²SCAN+rVV10 single point of a slab in our DFT code, 2 runs (90 to 180 atoms): 183 to 263 s each on 16 vCPUs (Intel Xeon).", "HSE06 band edges of SrCaGe, at listed points and over the zone, in our DFT code (12 atoms): 17 s on 16 vCPUs (AMD EPYC).", "HSE06 band edges of Bi₂Se₃O₁₀, at listed points and over the zone, in our DFT code (30 atoms): 31 s on 16 vCPUs (Intel Xeon).", "HSE06 band edges of Bi₂Se₃O₁₀ over the zone, without and with spin–orbit coupling, each started from r²SCAN, in our DFT code (30 atoms): 659 s on 16 vCPUs (Intel Xeon)."]}